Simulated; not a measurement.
{"formula": "Ra2GdPaO6", "space_group": "Fm-3m", "property": "effective masses", "method": {"name": "r²SCAN without spin–orbit coupling or phonons, as the bare bands' conductivity masses, averaged over each edge's carriers at 300 K", "program": "The DFT code and BoltzTraP2 26.3.1", "known_error": "We have no test on magnets or on bands as narrow as its electrons', whose masses depend strongly on the functional, and whose real carriers often hop as small polarons."}, "notes": ["The distance to the next band is the least at one k-point, among the states within 0.1 eV of the edge.", "A density-of-states mass is that of one band with both spins which would hold as many carriers.", "The moments are held in their order, which a real crystal may have lost at 300 K. Another order, even of nearly the same energy, can halve or double a heavy mass.", "Values are capped at 50 mₑ. A heavier mass is only rough, and the interpolation's noise can make it far too light.", "In reality an actinide's 5f bands are much changed by spin–orbit coupling and by correlation, which are left out, so the figures for any edge that is made of them are only a rough guide.", "The remaining notes are on the crystal's structure and ground state.", "Nearly all the compounds of Ra from which the hull is built are copies of like elements' compounds, so a missing competing phase is likelier than usual.", "Few compounds of Pa have been made, so a missing competing phase is likelier than usual.", "The gap in r²SCAN is typically 20 to 30% too narrow, by our tests.", "With spin–orbit coupling a gap in r²SCAN is usually too narrow, so it needn't be nearer the real one than the gap without.", "r²SCAN can choose the wrong magnetic order, or give one to a crystal that really has none."], "caution": "The crystal's structure or ground state is in some doubt; see the notes after the results.", "values": {"electron_mass_mₑ": "over 50", "electron_density_of_states_mass_mₑ": 35, "effective_density_of_conduction_states_at_300_K_per_cm3": 5.3e+21, "conduction_bottom_at": "Γ", "distance_to_the_next_conduction_band_of_its_spin_eV": 0.48, "distance_to_the_conduction_bottom_of_the_other_spin_eV": 0.0, "hole_mass_mₑ": 0.97, "hole_density_of_states_mass_mₑ": 5.2, "effective_density_of_valence_states_at_300_K_per_cm3": 2.9e+20, "valence_top_at": "X", "distance_to_the_next_valence_band_of_its_spin_eV": 0.0, "distance_to_the_valence_top_of_the_other_spin_eV": 0.33}, "structure": {"cell": {"a": 8.924}, "sites": [["Ra", "8c", 0.25, 0.25, 0.25], ["Gd", "4a", 0, 0, 0], ["Pa", "4b", 0.5, 0.5, 0.5], ["O", "24e", 0.2561, 0, 0]], "relaxed_in": "r²SCAN", "starting_structure": "a guess, made by putting other elements into another crystal's structure, with its cell estimated from like compounds, by learned potentials and a fit to DFT's volumes"}, "ground_state": {"method": "r²SCAN", "program": "dft", "energy_above_hull_meV_per_atom": 0, "magnetic_order": "ferromagnetic", "kind_of_order_is_decided_in_this_method": false}, "notes_on_the_results": {"notes": ["Electrons, whose edge lies at Γ: 94 mₑ in all directions. Their density-of-states mass, that of one band with both spins which would hold as many carriers as all their valleys do, is 35.4 mₑ. At the edge's own wavevector, the next band of its spin lies 0.75 eV higher. Among the states within 0.1 eV of the edge, that vertical distance falls to about 0.48 eV. The other spin's edge lies at about the same level.", "The remaining notes are on the crystal's structure and ground state.", "The magnetic order is undecided, since the lowest states are too close to rank with confidence."]}, "run_times": {"this_property": ["r²SCAN single point with band energies, 2 runs (10 atoms, 6×6×6 k-mesh, spin-polarised): 17 s (bands at 1 k-point) and 35 s (bands at 20 k-points) on 4 vCPUs.", "r²SCAN single point with band energies, 5 runs (10 atoms, 6×6×6 k-mesh, spin-polarised): from 14 s (bands at 255 k-points) to 42 s (bands at 320 k-points) on 16 vCPUs, summing to 2.2 min.", "BoltzTraP2, band interpolation and Boltzmann transport (10 atoms, 10 bands, 604 irreducible k-points): 21 s on 4 vCPUs (AMD EPYC).", "Together these used 41 vCPU-minutes."]}}